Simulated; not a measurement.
{"what": "One Xe atom of 25 eV hits Si(100)-(2×1), with one Cl on each dimer atom, along the normal, as an ion from a plasma would", "aimed_at": "a point 0.1 Å from the highest Si atom", "series": "Other records change one of the energy, the projectile, the angle, the aim and the surface.", "method": "Born–Oppenheimer dynamics on r²SCAN forces from plane-wave PAW DFT in VASP, at a cutoff of 400 eV, with the PAW files Si_GW, H_GW, Cl_h and Xe_GW, the Γ point, Gaussian smearing of 0.08 eV and no dipole correction. Our script moved the atoms by velocity Verlet, with a varying time step. The slab was relaxed in r²SCAN, to forces of 0.03 eV/Å, and starts at rest, with no thermal or zero-point motion. The Xe arrives as a neutral atom with 25 eV far from the surface, and stands for an ion that has been neutralised on its way in. The atoms at the slab's back are on weak springs, with friction and a mass of at least 16 daltons, so that they take up the shock as a deep solid would. Atoms over 6.1 Å to the side of the first contact have a weaker friction, which takes up what would have spread sideways, unless the projectile has touched them or they're off their sites. Spin-polarised states are tried as atoms come loose. They're also tried every 70 steps while a bond is broken. If a trial's state is lower, and the atom or group that gains the moment is loose, that gets the difference back as motion, having been pulled back by too high a state. Otherwise the difference is lost. Whatever comes clear of the slab is taken out of the cell, and its energy is corrected for the rest of its way by calculating it and the slab apart. The run ends 60 fs after the last atom had 1 eV or was on its way out, or at a limit of time or steps. It goes on for up to 510 fs after the hardest collision while a halogen, or a projectile heavier than He, is driven in and most of the energy is potential, since it may then rebound. If a bond has changed, an atom other than H is over 2 Å from its place, or the slab has gained or lost an atom, it's then relaxed with its back held, which is a sudden quench.", "surface": "The slab was cut from the bulk crystal, with 7 atomic layers and an H-capped back. The lowest 2 layers and their H are held. For this impact it was repeated sideways, to 2 times the area and thickened by 2.7 Å of its crystal. The cell is Si₁₄₄Cl₁₆H₃₂, over 236 Å², and 13.6 Å thick. Here only 64 atoms count as its back, and the rest are free.", "known_errors": "This is one trajectory, and no yield or mean. The first collision changes smoothly with the aim and the energy, but what leaves and what damage stays can change wholly with a shift of a few tenths of an Å, as a real surface's vibrations would bring. The surface is undamaged, where one under a plasma is soon disordered. The electrons stay in their ground state, so an ion's neutralisation energy and any heating of the electrons are left out. Along the part of its path that lies no more than 1 Å outside the slab, Lindhard and Scharff's formula puts the projectile's loss to them at 0.8 eV (3% of its energy), which is only a rough guide for so slow an atom. The usual cells' sizes and frictions were tested with the learned potential NEP89 and a ZBL repulsion, on 780 impacts of Ar at 25 to 75 eV on 13 surfaces, against cells of about 800 to 1,500 atoms, which for the amorphous ones were wider but no deeper. The projectile's fate was the same in 97%, and the energy that it kept differed by a mean 0.4% of the impact's. Where either cell lost an atom off its top, both lost as many in about 70%. The counts of broken bonds differed by 28% of their mean. This sort of impact hasn't been checked against measurements.", "depths": "Depths count down from the host's top, which is the highest atom of its own elements in the slab at rest, outside any loose molecule, and are negative above that. Bonds are judged by distance.", "first_atoms_near_the_line_of_flight_in_r²SCAN": [{"atom": "Cl", "depth_Å": -1.93, "off_the_line_by_Å": 0.75, "bonded_to": "1 Si", "its_shortest_bond_Å": 2.06, "Bader_charge_e": -0.73}, {"atom": "Si", "depth_Å": 0.0, "off_the_line_by_Å": 0.1, "bonded_to": "3 Si and 1 Cl", "its_shortest_bond_Å": 2.06, "Bader_charge_e": 0.68}, {"atom": "Si", "depth_Å": 1.21, "off_the_line_by_Å": 1.95, "bonded_to": "4 Si", "its_shortest_bond_Å": 2.35}, {"atom": "Si", "depth_Å": 4.02, "off_the_line_by_Å": 1.18, "bonded_to": "4 Si", "its_shortest_bond_Å": 2.33}], "outcome_in_r²SCAN": "The Xe is reflected, and keeps 2.83 eV (11.3% of its energy). Nothing else leaves within 654 fs. Once relaxed, atoms of the slab that have moved by over 1 Å: 1 Cl (it began 1.9 Å above the host's top). The furthest move is 8.87 Å. Bonds between its remaining atoms that are broken: 1 Si–Cl and 1 Si–Si. New ones: 2 Si–Cl (2.12 to 2.15 Å).", "the_trajectory_in_r²SCAN": {"fs": 654, "steps": 238, "the_projectile's_greatest_depth_Å": -0.1, "its_closest_approaches_Å": {"Cl": 2.14, "Si": 2.46}, "what_came_clear": [{"what": "Xe", "through": "the top", "clear_after_fs": 594, "kinetic_energy_far_away_eV": 2.83, "degrees_from_the_normal": 10, "turned_by_degrees": 170, "cost_of_the_rest_of_its_way_when_taken_out_eV": 0.01}], "greatest_kinetic_energy_of_one_of_the_slab's_atoms_eV": {"Si": {"in_the_trajectory": 1.64, "from_a_head-on_collision_of_two_free_atoms": 14.52}, "Cl": {"in_the_trajectory": 11.66, "from_a_head-on_collision_of_two_free_atoms": 16.74}}, "where_the_energy_is_at_the_end_eV": {"the_motion_of_all_that_left": 2.83, "the_motion_of_all_that_stayed": 4.78, "potential_energy": 8.63, "taken_up_by_friction": 8.81, "lost_by_the_total's_error": -0.05}, "some_steps": {"columns": ["fs", "the projectile's depth, Å", "its kinetic energy, eV", "its nearest atom, Å", "the slab's kinetic energy, eV", "the potential energy, eV"], "rows": [[1.3, -5.91, 25.02, "Cl 4.05", 0.0, -0.02], [11.6, -5.29, 24.96, "Cl 3.44", 0.0, 0.04], [22.3, -4.64, 24.33, "Cl 2.82", 0.02, 0.64], [33.4, -3.99, 20.89, "Cl 2.30", 0.53, 3.56], [43.4, -3.49, 14.4, "Cl 2.14", 4.17, 6.42], [46.2, -3.36, 12.74, "Cl 2.18", 5.98, 6.26], [63.2, -2.73, 8.7, "Cl 2.93", 13.33, 2.9], [81.3, -2.12, 7.55, "Cl 2.90", 12.19, 5.2], [201.2, -0.1, 0.07, "Si 3.13", 5.53, 18.14], [363.2, -1.73, 2.19, "Si 3.05", 5.0, 13.72], [459.2, -3.58, 2.82, "Cl 3.98", 5.55, 11.16], [579.2, -6.0, 2.85, "Cl 4.40", 5.12, 9.35], [621.2, null, null, null, 5.31, 8.57]]}}, "the_hardest_collision": {"about": "The step with the greatest force on the projectile, before anything had left. Its potential energy counts from the slab at rest and the projectile far away, and is a single point in each method on r²SCAN's structures. ", "fs": 43.4, "depth_Å": -3.49, "nearest_atom": "Cl", "distance_Å": 2.14, "r²SCAN_force_eV_per_Å": 16.1, "the_projectile's_kinetic_energy_eV": 14.4, "potential_energy_eV": {"r²SCAN": 6.43, "r²SCAN+rVV10": 6.25, "PBEsol": 5.86, "RPBE": 6.67}, "the_methods'_spread": "0.81 eV, which is 3% of the impact's energy", "potential_energy_in_tests_eV": {"r²SCAN with more k-points": 6.44}}, "afterwards": {"about": "The slab was relaxed in r²SCAN to forces of 0.07 eV/Å, which can leave a few tenths of an eV of strain. The lasting energy is that of this slab, and of each atom or group that was taken out, relaxed and at rest, over the untouched slab's and the free projectile's. The other methods' are single points on r²SCAN's structures. One k-point couples the damage to its periodic images, so each method's value includes +0.24 eV, by which a shifted 2×2 mesh changes r²SCAN's on the same structures.", "lasting_energy_eV (negative is downhill)": {"r²SCAN": 5.14, "r²SCAN+rVV10": 5.04, "PBEsol": 4.33, "RPBE": 5.02}, "methods_on_its_sign": "they agree", "starting_places_with_no_like_atom_within_1_Å": "1 Cl", "the_furthest_moves_of_over_1_Å": ["Cl from -0.59 0.46 1.93 to -4.61 3.90 -5.19"]}, "starting_structure": {"about": "36 atoms at and beneath the first contact, relaxed in r²SCAN. All places are in Cartesian Å, with x and y from the aim, and z from the host's top. The line of flight crosses x = y = 0 at z = 0.00.", "cell": [[10.872, 10.872, 0.0], [-10.872, 10.872, 0.0], [0.0, 0.0, 27.6]], "r²SCAN_gap_on_these_k-points_eV": 1.22, "atoms": ["Cl 2.11 -2.23 1.94", "Cl -3.33 3.20 1.94", "Cl 4.82 0.48 1.94", "Cl -0.61 -4.95 1.94", "Cl -0.59 0.46 1.93", "Cl 2.13 3.18 1.93", "Cl -3.31 -2.25 1.93", "Si 1.62 -1.74 0.00", "Si 4.33 0.97 0.00", "Si -1.10 -4.46 0.00", "Si -3.82 3.69 0.00", "Si -0.09 -0.03 0.00", "Si 2.62 2.68 0.00", "Si -2.81 -2.75 0.00", "Si 3.41 -0.82 -1.21", "Si 0.69 -3.54 -1.21", "Si -2.02 4.61 -1.21", "Si -4.74 1.90 -1.21", "Si 0.83 1.76 -1.21", "Si -1.89 -0.96 -1.21", "Si 3.55 4.48 -1.21", "Si -4.61 -3.67 -1.21", "Si -0.60 3.19 -2.45", "Si -3.32 0.47 -2.45", "Si 4.84 -2.25 -2.45", "Si 2.12 -4.96 -2.45", "Si 2.12 0.47 -2.69", "Si -0.59 -2.25 -2.69", "Si -1.96 1.83 -3.84", "Si 0.76 4.54 -3.84", "Si -4.67 -0.89 -3.84", "Si 0.77 -0.89 -4.02", "Si 3.48 1.82 -4.02", "Si -1.95 -3.61 -4.02", "Si -0.62 0.49 -5.29", "Si 2.15 -2.28 -5.29"]}, "run_times": ["r²SCAN relaxation in VASP (192 atoms): 1,309 s on 32 vCPUs (AMD EPYC).", "single points of a free atom or molecule in VASP, in several spin states (r²SCAN) (1 atoms): 139 s on 16 vCPUs (AMD EPYC).", "a leg of a r²SCAN trajectory in VASP, 5 runs (193 atoms): 2,674 to 7,582 s each on 32 vCPUs (AMD EPYC, Intel Xeon).", "single points in VASP (r²SCAN, r²SCAN+rVV10, PBEsol, RPBE), 3 runs (192 to 193 atoms): 467 to 635 s each on 32 vCPUs (AMD EPYC, Intel Xeon).", "single points of a free atom or molecule in VASP, in several spin states (r²SCAN, r²SCAN+rVV10, PBEsol, RPBE) (1 atoms): 111 s on 16 vCPUs (AMD EPYC).", "r²SCAN relaxation in VASP, after an impact (192 atoms): 2,707 s on 32 vCPUs (Intel Xeon).", "single point in VASP (r²SCAN), 3 runs (192 to 193 atoms): 506 to 1,092 s each on 32 vCPUs (AMD EPYC, Intel Xeon).", "r²SCAN single point in VASP, with Bader's charges by critic2 (192 atoms): 836 s on 32 vCPUs (Intel Xeon)."]}